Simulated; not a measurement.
{"material": "amorphous Ge₁₈Si₁₇Se₆₅", "family": "chalcogenide glasses", "design": {"Ge": 18, "As": 0, "Sb": 0, "Si": 17, "Ga": 0, "chalcogens": {"Se": 100}}, "nominal_atomic_percent": {"Ge": 18, "Si": 17, "Se": 65.0}, "method": "One small cell of this glass, which a learned potential quenched from the melt. r²SCAN-D3 in the DFT code relaxed the atoms without spin, in a cell whose volume the potential had set, and HSE06 was run on the result. A gap lies between a cell's highest filled and lowest empty levels at Γ. The gap without tail states leaves about four orbitals per hundred atoms out of each band. The formation energy is from the elements' crystals, with no correction. The quench is many orders of magnitude faster than any real melt's, and the glass has no hydrogen or pores, so a deposited film may be denser or lighter. This composition may crystallise or unmix when it is really melted. In tests r²SCAN-D3 lowered the potential's resting cells by 20 to 75 meV/atom, so the potential's structures are approximate.", "check_against_measurements": "None of these values has been checked against measurements.", "atoms_in_the_cell": {"Ge": 15, "Se": 53, "Si": 14}, "shows_crystalline_order": false, "formation_energy_ev_per_atom": -0.284, "r2scan_gap_ev": 1.256, "r2scan_gap_without_tail_states_ev": 2.03, "hse06_gap_ev": 1.732, "hse06_gap_without_tail_states_ev": 2.607, "relaxation": {"converged": true, "steps": 9, "energy_change_ev": -1.168, "largest_force_left_ev_per_angstrom": 0.062}, "structure_from_the_learned_potential": {"cubic_cell_side_angstrom": 13.848, "positions_angstrom": {"Ge": [[11.254, 6.333, 8.825], [9.502, 13.595, 1.718], [8.827, 5.176, 5.708], [11.842, 7.474, 5.596], [2.323, 11.437, 5.05], [5.37, 7.844, 2.294], [0.968, 7.534, 7.734], [9.42, 3.127, 0.193], [3.813, 2.428, 6.489], [10.713, 0.213, 9.413], [12.357, 4.813, 0.862], [6.424, 0.349, 0.8], [1.832, 13.669, 5.894], [13.298, 0.472, 6.315], [0.051, 10.508, 5.59]], "Se": [[13.018, 1.972, 4.311], [2.891, 1.325, 4.277], [10.507, 6.02, 4.259], [8.031, 4.349, 1.649], [6.361, 0.203, 6.038], [2.934, 4.05, 13.083], [7.278, 13.099, 2.655], [0.288, 9.793, 7.88], [10.568, 7.667, 10.845], [3.324, 7.289, 7.416], [12.892, 12.754, 9.251], [3.096, 0.268, 7.933], [12.868, 8.996, 4.078], [11.816, 0.137, 12.548], [4.316, 7.032, 11.195], [5.283, 9.77, 0.92], [4.39, 0.723, 11.952], [9.625, 11.451, 0.466], [3.375, 8.248, 3.529], [0.858, 6.465, 9.865], [13.647, 6.086, 6.266], [4.877, 5.85, 1.104], [5.149, 12.746, 13.27], [6.486, 3.953, 12.086], [1.332, 1.346, 0.477], [10.899, 6.684, 0.643], [9.609, 13.008, 7.437], [6.665, 5.895, 4.972], [7.308, 7.725, 3.632], [10.666, 8.322, 7.407], [12.296, 12.279, 5.425], [9.857, 4.11, 11.899], [0.714, 1.807, 10.615], [2.82, 11.9, 2.722], [11.412, 2.465, 8.44], [7.787, 1.929, 9.184], [8.836, 5.277, 8.183], [1.613, 3.516, 6.719], [6.219, 12.399, 9.133], [12.44, 10.177, 12.342], [13.578, 5.649, 2.743], [13.427, 4.665, 12.604], [1.669, 9.085, 0.283], [8.439, 0.979, 13.388], [4.96, 2.04, 1.59], [11.384, 2.756, 1.463], [3.837, 4.062, 9.413], [1.74, 4.417, 2.94], [7.746, 7.254, 12.96], [8.952, 2.797, 5.59], [13.3, 11.994, 1.359], [1.559, 12.28, 12.004], [4.262, 10.813, 6.351]], "Si": [[13.667, 13.599, 11.207], [0.897, 2.815, 12.636], [11.69, 11.924, 13.593], [4.926, 12.792, 7.306], [6.828, 5.382, 0.02], [3.194, 9.825, 1.878], [3.501, 1.851, 13.722], [1.205, 2.904, 4.574], [9.822, 6.311, 12.504], [0.447, 10.903, 13.468], [4.484, 4.785, 11.455], [3.089, 6.242, 9.422], [9.306, 3.013, 7.824], [7.58, 13.826, 7.979]]}}, "structure_relaxed_by_dft": {"cubic_cell_side_angstrom": 13.848, "positions_angstrom": {"Ge": [[11.149, 6.216, 8.886], [9.773, 13.603, 1.621], [8.804, 5.019, 5.727], [11.773, 7.474, 5.661], [2.201, 11.491, 4.915], [5.399, 7.885, 2.466], [0.945, 7.672, 7.617], [9.511, 3.226, 0.241], [3.824, 2.245, 6.686], [10.462, 13.834, 9.569], [12.566, 4.801, 0.81], [6.626, 0.409, 0.866], [1.589, 13.705, 5.875], [13.082, 0.674, 6.436], [13.764, 10.544, 5.355]], "Se": [[13.036, 2.164, 4.335], [2.907, 1.344, 4.392], [10.54, 5.876, 4.368], [8.036, 4.348, 1.679], [6.189, 13.81, 5.866], [2.901, 3.994, 13.149], [7.535, 13.204, 2.68], [0.209, 9.901, 7.66], [10.412, 7.661, 10.79], [3.314, 7.302, 7.484], [12.791, 12.776, 9.175], [3.012, 13.837, 7.887], [12.498, 9.035, 4.007], [12.039, 0.106, 12.576], [4.087, 7.122, 11.366], [5.526, 9.846, 1.171], [4.515, 0.817, 11.965], [9.775, 11.459, 0.415], [3.228, 8.25, 3.391], [0.721, 6.891, 9.871], [13.677, 6.158, 6.202], [4.895, 5.941, 1.187], [5.417, 12.876, 13.193], [6.391, 4.117, 12.138], [1.401, 1.326, 0.487], [11.168, 6.718, 0.627], [9.534, 13.048, 7.28], [6.64, 5.889, 5.142], [7.224, 7.834, 3.948], [10.582, 8.224, 7.509], [12.336, 12.398, 5.215], [9.762, 4.23, 11.954], [0.872, 1.721, 10.513], [2.863, 12.003, 2.658], [11.117, 2.365, 8.834], [7.38, 1.758, 9.036], [8.728, 5.121, 8.146], [1.629, 3.437, 6.885], [6.14, 12.133, 8.935], [12.604, 10.1, 12.284], [0.146, 5.782, 2.458], [13.264, 4.31, 12.42], [2.039, 9.232, 0.044], [8.589, 1.081, 13.408], [5.063, 2.047, 1.606], [11.445, 2.817, 1.544], [3.657, 4.197, 9.509], [1.93, 4.384, 3.029], [7.866, 7.379, 13.234], [8.895, 2.644, 5.654], [13.494, 11.898, 1.324], [1.654, 12.284, 11.846], [4.038, 10.634, 6.186]], "Si": [[13.711, 13.521, 11.076], [0.963, 2.697, 12.548], [11.858, 11.831, 13.562], [4.799, 12.543, 7.149], [6.848, 5.5, 0.115], [3.311, 9.934, 1.833], [3.578, 1.849, 13.776], [1.21, 2.948, 4.708], [9.886, 6.417, 12.581], [0.607, 10.91, 13.35], [4.391, 4.901, 11.513], [2.912, 6.403, 9.513], [9.128, 2.813, 7.954], [7.46, 13.666, 7.793]]}}, "run_times": ["a learned potential's quench at 0.5 K/ps in LAMMPS, 4 melts to a run, 4 runs (400 atoms): 5,835 to 7,990 s each on 4 vCPUs (AMD EPYC).", "a learned potential's quench of 6 small cells in LAMMPS (80 atoms): 318 s on 4 vCPUs (AMD EPYC).", "r²SCAN-D3 relaxation, 6 runs (78 to 82 atoms): 130 to 655 s each on 16 vCPUs (AMD EPYC, Intel Xeon).", "r²SCAN-D3 single point, 6 runs (78 to 82 atoms): 11 to 18 s each on 16 vCPUs (AMD EPYC, Intel Xeon).", "HSE06 single point, 6 runs (78 to 82 atoms): 26 to 86 s each on 16 vCPUs (AMD EPYC, Intel Xeon)."]}